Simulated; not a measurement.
{"material": "P4₂/nmc HfO₂(001) on Fm-3m KH(100)", "family": "junctions of semiconductors and insulators", "design": {"substrate": "KH", "film": "HfO2 P4_2/nmc", "fit": 1}, "method": "One abrupt interface between two stoichiometric slabs in vacuum, at 0 K, with the film strained to the substrate. Indices are on the axes of each space group's standard setting. Each crystal was relaxed beforehand in r²SCAN+rVV10 in VASP. The learned potential PET-MAD ranked its faces and endings, and with D3 chose the arrangement, and but for magnetic metals and some other magnets set the film's thinning and inner displacements and each slab's far face, which DFT holds as they are. r²SCAN+rVV10 in our DFT code (PAW, 480 eV, dipole correction) relaxed up to 6 Å on each side of the interface, and the same atoms of each slab alone, for up to three pairs of endings. The values are those of the pair with the highest work of separation less the cost of its two cuts, which is the potential's less what the bare slabs gain in DFT. Band edges are those of the unstrained bulk crystals in HSE06, plus any spin–orbit shift from r²SCAN in VASP, lined up by the atoms' potentials in each slab's middle, and followed to the interface along any field there.", "check_against_measurements": {"summary": "The valence offsets were compared with published measurements on 103 pairs, whatever face was measured, and the conduction offsets on 40, many of them derived from measured gaps. They were 0.91 and 0.93 eV off (root mean square). Half of the valence offsets were within 0.38 eV, but 19 missed by over 1 eV, and the worst by 3.9 eV. Sorted afterwards, those with a face that is said to be made neutral by a partly filled plane, or with a warning of a field, did no better than predicting no change, and those with a gap of over 6 eV were about 1.2 eV off. The work and the dipole are unchecked. About a fifth of the library was added after this comparison: most of its magnets, ordered alloys and semimetals, every crystal of over 24 atoms, and those with Pr, Nd or a noble gas.", "properties": {"valence offset": {"bar": "missed, with a mean error in a change of 0.92 eV, against a bar of 0.35 and 1.76 for predicting no change", "least_change_taken_as_resolved": "0.95 eV"}, "conduction offset": {"bar": "missed, with a mean error in a change of 0.70 eV, against a bar of 0.35 and 1.42 for predicting no change", "least_change_taken_as_resolved": "0.95 eV"}}}, "known_limit": "Our DFT code often warns that a k-mesh, which is shifted off Γ, lacks the crystal's symmetry. For 107 bulk crystals with that warning, the HSE06 gaps were within 0.1 eV of VASP's. Its effect on the slabs is untested.", "warnings": ["Nothing tests how far the two crystals would react in time, or whether this interface could be grown. Other faces, endings or oxygen contents can give very different values."], "caution": "Some of these results are doubtful; see the notes after them.", "substrate": {"formula": "KH", "space_group": "Fm-3m", "lattice_lengths_A": [5.623, 5.623, 5.623], "face": "(100)", "cells_in_the_ending": 1, "outer_planes_before_relaxing": "KH, KH at 2.8 Å", "on_the_relaxed_bare_face": "each element's outermost atom lies at a depth of 0.0 Å for K and 0.1 Å for H", "hse06_gap_eV": 4.51, "r2scan_rvv10_gap_without_spin_orbit_coupling_eV": 3.82, "spin_orbit_coupling_included": false, "bare_ionisation_energy_eV": 4.45, "bare_electron_affinity_eV": -0.06}, "film": {"formula": "HfO2", "space_group": "P4_2/nmc", "lattice_lengths_A": [3.564, 3.564, 5.152], "face": "(001)", "cells_in_the_ending": 1, "outer_planes_before_relaxing": "O, Hf at 1.0 Å, O at 2.1 Å, O at 2.6 Å", "on_the_relaxed_bare_face": "each element's outermost atom lies at a depth of 0.0 Å for O and 0.9 Å for Hf", "note": "The lattice lengths are the unstrained crystal's, and the bare levels the strained film's.", "hse06_gap_eV": 6.3, "r2scan_rvv10_gap_without_spin_orbit_coupling_eV": 5.16, "spin_orbit_coupling_included": true, "bare_ionisation_energy_eV": 9.06, "bare_electron_affinity_eV": 2.76}, "fit": "5 cells of HfO₂(001) on 4 of KH(100), with [2-10] along [011], in 63.2 Å² and 161 atoms; the film is strained by −0.2% and −0.2% in the plane and +0.3% along its normal", "values": {"valence_offset_eV": -1.22, "conduction_offset_eV": 0.58, "work_of_separation_J_per_m2": 0.81, "shortest_distance_across_A": 2.07, "interface_dipole_eV": 3.4, "alignment": "straddling (type I), with the lower conduction edge in KH and the higher valence edge in KH"}, "standard_errors": {}, "definitions": {"valence_offset_eV": "The film's valence edge less the substrate's.", "conduction_offset_eV": "The film's conduction edge less the substrate's.", "work_of_separation_J_per_m2": "The energy to part the interface into two relaxed slabs, with the film still strained.", "shortest_distance_across_A": "The shortest distance between an atom of the substrate and one of the film.", "interface_dipole_eV": "How far joining raises the film's levels against the substrate's, from where a common vacuum level puts them."}, "search": ["the learned potential PET-MAD, with D3's dispersion, relaxed 32 placings, and has a work of separation of 0.45 J/m² for this one", "KH ends, before relaxing and in one cell of its face, in KH, KH at 2.8 Å", "HfO₂ ends, before relaxing and in one cell of its face, in O, Hf at 1.0 Å, O at 2.1 Å, O at 2.6 Å"], "other_endings": [], "bonding": "shortest distance across 2.07 Å (Hf–H, the film's atom first); contacts within 1.17 times their covalent radii and 0.7 Å of both atoms' shortest: Hf–H 6.3 per nm² at 2.07–2.09 Å, O–K 11.1 per nm² at 2.58–2.84 Å", "structure": {"cell_A": [[7.953, 0.0, 0.0], [0.0, 7.953, 0.0], [0.0, 0.0, 51.2]], "symbols": "K H K H K H K H K H K H K H K H K H K H K H K H K H K H K H K H K H K H K H K H K H K H K H K H K H K H K H K H O Hf O O Hf O O Hf O O Hf O O Hf O O Hf O O Hf O O Hf O O Hf O O Hf O O Hf O O Hf O O Hf O O Hf O O Hf O O Hf O O Hf O O Hf O O Hf O O Hf O O Hf O O Hf O O Hf O O Hf O O Hf O O Hf O O Hf O O Hf O O Hf O O Hf O O Hf O O Hf O O Hf O O Hf O O Hf O", "substrate_atoms": 56, "positions_from_the_learned_potential_A": [[3.98, 3.98, 6.83], [1.98, 1.99, 6.87], [2.0, 2.0, 9.64], [7.95, 3.98, 9.64], [0.0, 0.0, 12.45], [1.99, 1.99, 12.45], [1.99, 1.99, 15.26], [3.98, -0.0, 15.26], [0.0, 0.0, 18.07], [1.99, 1.99, 18.07], [2.0, 1.98, 20.95], [0.0, 7.94, 20.79], [7.94, 7.93, 23.84], [2.05, 1.97, 23.54], [3.98, 7.95, 6.83], [1.98, 5.96, 6.87], [2.0, 5.97, 9.64], [7.95, 0.0, 9.64], [-0.0, 3.98, 12.45], [1.99, 5.96, 12.45], [1.99, 5.96, 15.26], [3.98, 3.98, 15.26], [-0.0, 3.98, 18.07], [1.99, 5.96, 18.07], [1.99, 5.93, 20.96], [0.01, 3.96, 20.73], [0.03, 3.95, 24.09], [1.94, 5.92, 23.57], [7.95, 3.98, 6.83], [5.96, 1.99, 6.87], [5.97, 2.0, 9.64], [3.97, 3.98, 9.64], [3.98, -0.0, 12.45], [5.96, 1.99, 12.45], [5.96, 1.99, 15.26], [7.95, -0.0, 15.26], [3.98, -0.0, 18.07], [5.96, 1.99, 18.07], [5.98, 1.98, 20.96], [3.98, 7.93, 20.78], [3.96, 7.93, 23.95], [6.02, 2.0, 23.57], [7.95, 7.95, 6.83], [5.96, 5.96, 6.87], [5.97, 5.97, 9.64], [3.97, 0.0, 9.64], [3.98, 3.98, 12.45], [5.96, 5.96, 12.45], [5.96, 5.96, 15.26], [7.95, 3.98, 15.26], [3.98, 3.98, 18.07], [5.96, 5.96, 18.07], [5.98, 5.93, 20.98], [3.98, 3.97, 20.76], [4.01, 3.96, 23.89], [5.93, 5.95, 23.59], [4.93, 6.04, 44.37], [5.73, 4.45, 43.43], [7.32, 5.24, 42.49], [4.94, 6.04, 41.76], [6.52, 6.84, 40.78], [7.33, 5.26, 39.78], [4.95, 6.06, 39.19], [5.74, 4.47, 38.17], [7.33, 5.26, 37.13], [4.94, 6.06, 36.63], [6.53, 6.85, 35.59], [7.33, 5.26, 34.55], [4.94, 6.06, 34.05], [5.74, 4.47, 33.01], [7.33, 5.26, 31.96], [4.96, 6.05, 31.4], [6.54, 6.84, 30.42], [7.53, 5.35, 29.4], [5.15, 6.14, 28.69], [5.83, 4.51, 27.77], [7.47, 5.27, 26.79], [6.52, 2.86, 44.37], [7.32, 1.27, 43.43], [0.96, 2.06, 42.49], [6.53, 2.86, 41.76], [0.16, 3.66, 40.78], [0.97, 2.08, 39.78], [6.54, 2.88, 39.19], [7.33, 1.29, 38.17], [0.97, 2.08, 37.13], [6.53, 2.88, 36.63], [0.17, 3.67, 35.59], [0.97, 2.08, 34.55], [6.53, 2.88, 34.05], [7.33, 1.29, 33.01], [0.97, 2.07, 31.96], [6.55, 2.88, 31.39], [0.17, 3.67, 30.41], [1.15, 2.17, 29.4], [6.71, 2.97, 28.68], [7.4, 1.32, 27.79], [1.03, 2.15, 26.79], [1.75, 4.45, 44.37], [2.55, 2.86, 43.43], [4.14, 3.65, 42.49], [1.76, 4.45, 41.76], [3.34, 5.25, 40.78], [4.15, 3.67, 39.78], [1.77, 4.47, 39.19], [2.56, 2.88, 38.17], [4.15, 3.67, 37.13], [1.76, 4.47, 36.63], [3.35, 5.26, 35.59], [4.15, 3.67, 34.55], [1.76, 4.47, 34.05], [2.56, 2.88, 33.01], [4.15, 3.66, 31.96], [1.78, 4.46, 31.39], [3.36, 5.25, 30.41], [4.34, 3.76, 29.41], [1.98, 4.56, 28.66], [2.63, 2.9, 27.76], [4.25, 3.72, 26.78], [3.34, 1.27, 44.37], [4.14, 7.63, 43.43], [5.73, 0.47, 42.49], [3.35, 1.27, 41.76], [4.93, 2.07, 40.78], [5.74, 0.49, 39.78], [3.36, 1.29, 39.19], [4.15, 7.65, 38.17], [5.74, 0.49, 37.13], [3.35, 1.29, 36.63], [4.94, 2.08, 35.59], [5.74, 0.49, 34.55], [3.35, 1.29, 34.05], [4.15, 7.65, 33.01], [5.74, 0.48, 31.96], [3.37, 1.28, 31.39], [4.95, 2.08, 30.42], [5.91, 0.57, 29.41], [3.54, 1.39, 28.69], [4.26, 7.69, 27.81], [5.84, 0.51, 26.79], [0.16, 7.63, 44.37], [0.96, 6.04, 43.43], [2.55, 6.83, 42.49], [0.16, 7.63, 41.76], [1.75, 0.48, 40.78], [2.56, 6.85, 39.78], [0.18, 7.65, 39.19], [0.97, 6.06, 38.17], [2.56, 6.85, 37.13], [0.17, 7.65, 36.63], [1.76, 0.49, 35.59], [2.56, 6.85, 34.55], [0.17, 7.65, 34.05], [0.97, 6.06, 33.01], [2.56, 6.85, 31.96], [0.19, 7.65, 31.38], [1.77, 0.49, 30.41], [2.74, 6.93, 29.41], [0.37, 7.74, 28.66], [1.09, 6.1, 27.76], [2.7, 6.94, 26.79]], "relaxed_positions_A": [[3.98, 3.98, 6.83], [1.98, 1.99, 6.87], [2.0, 2.0, 9.64], [7.95, 3.98, 9.64], [0.0, 0.0, 12.45], [1.99, 1.99, 12.45], [1.99, 1.99, 15.26], [3.98, 0.0, 15.26], [0.0, 0.0, 18.07], [1.99, 1.99, 18.07], [2.1, 2.11, 20.97], [0.08, 7.92, 21.42], [8.98, 8.17, 24.31], [2.28, 2.4, 23.55], [3.98, 7.95, 6.83], [1.98, 5.96, 6.87], [2.0, 5.97, 9.64], [7.95, 0.0, 9.64], [0.0, 3.98, 12.45], [1.99, 5.96, 12.45], [1.99, 5.96, 15.26], [3.98, 3.98, 15.26], [0.0, 3.98, 18.07], [1.99, 5.96, 18.07], [2.03, 6.0, 20.76], [0.14, 4.07, 20.8], [0.13, 3.68, 24.32], [1.82, 4.38, 26.06], [7.95, 3.98, 6.83], [5.96, 1.99, 6.87], [5.97, 2.0, 9.64], [3.97, 3.98, 9.64], [3.98, 0.0, 12.45], [5.96, 1.99, 12.45], [5.96, 1.99, 15.26], [7.95, 0.0, 15.26], [3.98, 0.0, 18.07], [5.96, 1.99, 18.07], [6.03, 2.17, 20.95], [4.06, 7.92, 21.3], [4.6, 9.45, 24.24], [5.82, 3.53, 23.22], [7.95, 7.95, 6.83], [5.96, 5.96, 6.87], [5.97, 5.97, 9.64], [3.97, 0.0, 9.64], [3.98, 3.98, 12.45], [5.96, 5.96, 12.45], [5.96, 5.96, 15.26], [7.95, 3.98, 15.26], [3.98, 3.98, 18.07], [5.96, 5.96, 18.07], [6.01, 5.82, 21.15], [3.94, 4.12, 20.7], [3.65, 4.78, 24.24], [4.84, 5.91, 26.08], [4.91, 5.94, 43.9], [5.7, 4.35, 42.96], [7.3, 5.14, 42.02], [4.91, 5.94, 41.29], [6.49, 6.74, 40.32], [7.31, 5.16, 39.31], [4.92, 5.96, 38.72], [5.71, 4.36, 37.7], [7.3, 5.16, 36.66], [4.92, 5.96, 36.16], [6.51, 6.75, 35.12], [7.3, 5.16, 34.08], [4.92, 5.96, 33.58], [5.71, 4.36, 32.54], [7.3, 5.17, 31.52], [4.92, 5.95, 31.01], [6.51, 6.73, 29.96], [7.3, 5.15, 28.96], [4.92, 5.97, 28.45], [5.64, 4.46, 27.32], [7.31, 5.14, 26.35], [6.5, 2.76, 43.9], [7.29, 1.17, 42.96], [0.93, 1.96, 42.02], [6.5, 2.76, 41.29], [0.13, 3.56, 40.32], [0.94, 1.98, 39.31], [6.51, 2.78, 38.72], [7.3, 1.18, 37.7], [0.94, 1.98, 36.66], [6.51, 2.77, 36.16], [0.15, 3.57, 35.12], [0.94, 1.98, 34.08], [6.51, 2.77, 33.58], [7.3, 1.18, 32.54], [0.93, 2.0, 31.52], [6.49, 2.78, 30.94], [0.15, 3.57, 29.96], [0.87, 1.94, 28.95], [6.45, 2.81, 28.26], [7.24, 1.16, 27.44], [0.82, 1.9, 26.32], [1.73, 4.35, 43.9], [2.52, 2.76, 42.96], [4.11, 3.55, 42.02], [1.73, 4.35, 41.29], [3.31, 5.15, 40.32], [4.12, 3.57, 39.31], [1.74, 4.37, 38.72], [2.53, 2.77, 37.7], [4.12, 3.57, 36.66], [1.74, 4.36, 36.16], [3.33, 5.16, 35.12], [4.12, 3.57, 34.08], [1.74, 4.36, 33.58], [2.53, 2.77, 32.54], [4.12, 3.56, 31.51], [1.73, 4.38, 31.01], [3.33, 5.15, 29.99], [4.07, 3.58, 28.93], [1.7, 4.3, 28.43], [2.45, 2.81, 27.29], [4.19, 3.35, 26.34], [3.32, 1.17, 43.9], [4.11, 7.53, 42.96], [5.71, 0.37, 42.02], [3.32, 1.17, 41.29], [4.9, 1.97, 40.32], [5.72, 0.39, 39.31], [3.33, 1.19, 38.72], [4.12, 7.55, 37.7], [5.71, 0.39, 36.66], [3.33, 1.18, 36.16], [4.92, 1.98, 35.12], [5.71, 0.39, 34.08], [3.33, 1.18, 33.58], [4.12, 7.55, 32.54], [5.71, 0.38, 31.52], [3.32, 1.18, 30.89], [4.91, 2.01, 29.9], [5.73, 0.39, 28.95], [3.27, 1.14, 28.16], [4.14, 7.44, 27.3], [5.7, 0.45, 26.33], [0.14, 7.53, 43.9], [0.93, 5.94, 42.96], [2.52, 6.73, 42.02], [0.14, 7.53, 41.29], [1.72, 0.38, 40.32], [2.53, 6.75, 39.31], [0.15, 7.55, 38.72], [0.94, 5.96, 37.7], [2.53, 6.75, 36.66], [0.15, 7.55, 36.16], [1.74, 0.39, 35.12], [2.53, 6.75, 34.08], [0.15, 7.55, 33.58], [0.94, 5.96, 32.54], [2.53, 6.76, 31.5], [0.16, 7.55, 30.92], [1.75, 0.35, 29.87], [2.53, 6.69, 28.9], [0.15, 7.49, 28.23], [0.99, 5.83, 27.33], [2.43, 6.92, 26.27]], "largest_force_eV_per_A": 0.045}, "notes_on_the_results": {"warnings": ["The joined cell has rearranged, moving an atom of H in KH by 2.9 Å, and another search could end elsewhere.", "The crystals have begun to react or mix, and the values include that. These atoms have lost at least half of their shortest bonds to their own crystal, and are bonded to the other: 1 K of KH (from H to O) and 2 H of KH (from K to Hf)."]}, "run_times": ["structure search with the learned potential PET-MAD and D3 (161 atoms): 216 s on 16 vCPUs (Intel Xeon).", "r²SCAN+rVV10 potentials and edges of a bulk crystal in our DFT code, 2 runs (2 to 6 atoms): 4 to 6 s each on 16 vCPUs (AMD EPYC, Intel Xeon).", "HSE06 band edges of a bulk crystal in our DFT code, 2 runs (2 to 6 atoms): 4 to 7 s each on 16 vCPUs (AMD EPYC).", "r²SCAN+rVV10 relaxation of a slab in our DFT code, 4 runs (56 to 161 atoms): 43 to 1,546 s each on 16 vCPUs (Intel Xeon).", "r²SCAN+rVV10 single point of a slab in our DFT code, 3 runs (56 to 161 atoms): 42 to 642 s each on 16 vCPUs (Intel Xeon)."]}